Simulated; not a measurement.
{"series": "Ideal strengths of B2 RhAl", "what_changes": "the load", "about": "These values are gathered from the members' own records, and the series may have further members that aren't given here. A pair of members is compared in the methods that have both. The methods disagree on it if two put it in opposite orders, each by more than any stated margin, and it's otherwise too close to tell if one is within that margin. Signs are counted likewise. A percentage is null where the mean size is within the margin. Agreement between methods doesn't show that they're right.", "quantities": [{"quantity": "the peak stress, in GPa", "methods_and_checks": [{"for": ["tension along [1 0 0]", "tension along [1 1 0]", "tension along [1 1 1]"], "about": "The ideal strength is the first peak of the true stress against the engineering strain, along a path that keeps the cell's periodicity and the symmetry that the load leaves. It is an upper bound for a crystal with no defects, and real ones usually fail far below it. Each functional followed its own path in VASP 6.6.1 (a patched build). On the cases calculated so far, the main method missed its check against published measurements, most of them taken from abstracts or at second hand: the limit in tension should be at least the strength of the best whiskers, nanowires and sheets, and was 2.4 times that at the median of 31 axes. But it was over 10% below in 5, mostly fcc metals along [1 1 0], whose measurements are themselves doubtful. Over all, the order was right in 84% of the pairs whose measurements differ by over 30%."}, {"for": ["shear on (1 1 0) along [0 0 1]", "shear on (1 1 0) along [1 -1 1]", "shear on (1 1 2) along [-1 -1 1]"], "about": "The ideal strength is the first peak of the true stress against the engineering strain, along a path that keeps the cell's periodicity and the symmetry that the load leaves. It is an upper bound for a crystal with no defects, and real ones usually fail far below it. Each functional followed its own path in VASP 6.6.1 (a patched build). On the cases calculated so far, the main method missed its check against published measurements, most of them taken from abstracts or at second hand: a crystal's lowest limit in shear differed from the stress at an indenter's first pop-in by 38% (1.9 GPa) at the median of 22 crystals, and was the higher in 12, and the order was right in 83% of the pairs whose measurements differ by over 30%."}], "members": [{"member": "tension along [1 0 0]", "note": "In r²SCAN the path becomes unstable at about 26.5% strain and 27.8 GPa, which is 62% of its highest stress, by a soft phonon at q = (0, 0.5, 0.5). Beyond that the crystal would leave this path. It may fail there, or turn into a less symmetric form that carries more, which wasn't followed.", "r2SCAN": 44.8, "PBEsol": 43.9, "RPBE": 38.3}, {"member": "tension along [1 1 0]", "note": "In r²SCAN the path becomes unstable at about 7.5% strain and 19.1 GPa, which is 56% of its highest stress, by a long elastic wave that runs along about (0, -1, 0) in x, y and z and moves the atoms along (0, 0, 1). Beyond that the crystal would leave this path. It may fail there, or turn into a less symmetric form that carries more, which wasn't followed.", "r2SCAN": 34.1, "PBEsol": 33.8, "RPBE": 28.3}, {"member": "tension along [1 1 1]", "note": "In r²SCAN the path becomes unstable at about 16.7% strain and 22.5 GPa, which is 97% of its highest stress, by a soft phonon at q = (0, 0.5, 0.5). Beyond that the crystal would leave this path. It may fail there, or turn into a less symmetric form that carries more, which wasn't followed.", "r2SCAN": 23.3, "PBEsol": 22.4, "RPBE": 18.8}, {"member": "shear on (1 1 0) along [0 0 1]", "note": "In r²SCAN the path becomes unstable at about 20.9% strain and 17.1 GPa, which is 95% of its highest stress, by a soft phonon at q = (0.5, 0.5, 0). Beyond that the crystal would leave this path. It may fail there, or turn into a less symmetric form that carries more, which wasn't followed.", "r2SCAN": 17.9, "PBEsol": 17.1, "RPBE": 14.5}, {"member": "shear on (1 1 0) along [1 -1 1]", "r2SCAN": 14.3, "PBEsol": 13.6, "RPBE": 12.1}, {"member": "shear on (1 1 2) along [-1 -1 1]", "r2SCAN": 13.8, "PBEsol": 13.4, "RPBE": 11.9}], "agreement": {"margin": 0.2, "all methods": {"on_each_member's_sign": {"agree": 6, "disagree": 0}, "on_each_pair's_order": {"agree": 14, "disagree": 0, "too_close_to_tell": 1}}, "PBEsol against r2SCAN": {"on_each_member's_sign": {"agree": 6, "disagree": 0}, "on_each_pair's_order": {"agree": 14, "disagree": 0, "too_close_to_tell": 1}, "mean_difference": -0.667, "mean_absolute_difference_as_percent_of_the_mean_size": 2.7, "mean_absolute_difference_in_changes_between_members_as_percent_of_their_mean_size": 2.1}, "RPBE against r2SCAN": {"on_each_member's_sign": {"agree": 6, "disagree": 0}, "on_each_pair's_order": {"agree": 14, "disagree": 0, "too_close_to_tell": 1}, "mean_difference": -4.05, "mean_absolute_difference_as_percent_of_the_mean_size": 16.4, "mean_absolute_difference_in_changes_between_members_as_percent_of_their_mean_size": 15.9}}}, {"quantity": "the strain at the peak, in per cent", "methods_and_checks": [{"for": ["tension along [1 0 0]", "tension along [1 1 0]", "tension along [1 1 1]"], "about": "The ideal strength is the first peak of the true stress against the engineering strain, along a path that keeps the cell's periodicity and the symmetry that the load leaves. It is an upper bound for a crystal with no defects, and real ones usually fail far below it. Each functional followed its own path in VASP 6.6.1 (a patched build). On the cases calculated so far, the main method missed its check against published measurements, most of them taken from abstracts or at second hand: the limit in tension should be at least the strength of the best whiskers, nanowires and sheets, and was 2.4 times that at the median of 31 axes. But it was over 10% below in 5, mostly fcc metals along [1 1 0], whose measurements are themselves doubtful. Over all, the order was right in 84% of the pairs whose measurements differ by over 30%."}, {"for": ["shear on (1 1 0) along [0 0 1]", "shear on (1 1 0) along [1 -1 1]", "shear on (1 1 2) along [-1 -1 1]"], "about": "The ideal strength is the first peak of the true stress against the engineering strain, along a path that keeps the cell's periodicity and the symmetry that the load leaves. It is an upper bound for a crystal with no defects, and real ones usually fail far below it. Each functional followed its own path in VASP 6.6.1 (a patched build). On the cases calculated so far, the main method missed its check against published measurements, most of them taken from abstracts or at second hand: a crystal's lowest limit in shear differed from the stress at an indenter's first pop-in by 38% (1.9 GPa) at the median of 22 crystals, and was the higher in 12, and the order was right in 83% of the pairs whose measurements differ by over 30%."}], "members": [{"member": "tension along [1 0 0]", "note": "In r²SCAN the path becomes unstable at about 26.5% strain and 27.8 GPa, which is 62% of its highest stress, by a soft phonon at q = (0, 0.5, 0.5). Beyond that the crystal would leave this path. It may fail there, or turn into a less symmetric form that carries more, which wasn't followed.", "r2SCAN": 55.0, "PBEsol": 55.0, "RPBE": 55.0}, {"member": "tension along [1 1 0]", "note": "In r²SCAN the path becomes unstable at about 7.5% strain and 19.1 GPa, which is 56% of its highest stress, by a long elastic wave that runs along about (0, -1, 0) in x, y and z and moves the atoms along (0, 0, 1). Beyond that the crystal would leave this path. It may fail there, or turn into a less symmetric form that carries more, which wasn't followed.", "r2SCAN": 25.0, "PBEsol": 25.0, "RPBE": 22.5}, {"member": "tension along [1 1 1]", "note": "In r²SCAN the path becomes unstable at about 16.7% strain and 22.5 GPa, which is 97% of its highest stress, by a soft phonon at q = (0, 0.5, 0.5). Beyond that the crystal would leave this path. It may fail there, or turn into a less symmetric form that carries more, which wasn't followed.", "r2SCAN": 22.5, "PBEsol": 25.0, "RPBE": 25.0}, {"member": "shear on (1 1 0) along [0 0 1]", "note": "In r²SCAN the path becomes unstable at about 20.9% strain and 17.1 GPa, which is 95% of its highest stress, by a soft phonon at q = (0.5, 0.5, 0). Beyond that the crystal would leave this path. It may fail there, or turn into a less symmetric form that carries more, which wasn't followed.", "r2SCAN": 28.0, "PBEsol": 28.0, "RPBE": 28.0}, {"member": "shear on (1 1 0) along [1 -1 1]", "r2SCAN": 28.0, "PBEsol": 28.0, "RPBE": 28.0}, {"member": "shear on (1 1 2) along [-1 -1 1]", "r2SCAN": 31.5, "PBEsol": 33.1, "RPBE": 31.5}], "agreement": {"margin": 2.0, "all methods": {"on_each_member's_sign": {"agree": 6, "disagree": 0}, "on_each_pair's_order": {"agree": 13, "disagree": 1, "too_close_to_tell": 1}}, "PBEsol against r2SCAN": {"on_each_member's_sign": {"agree": 6, "disagree": 0}, "on_each_pair's_order": {"agree": 13, "disagree": 0, "too_close_to_tell": 2}, "mean_difference": 0.683, "mean_absolute_difference_as_percent_of_the_mean_size": 2.2, "mean_absolute_difference_in_changes_between_members_as_percent_of_their_mean_size": 9.5}, "RPBE against r2SCAN": {"on_each_member's_sign": {"agree": 6, "disagree": 0}, "on_each_pair's_order": {"agree": 13, "disagree": 1, "too_close_to_tell": 1}, "mean_difference": 0.0, "mean_absolute_difference_as_percent_of_the_mean_size": 2.6, "mean_absolute_difference_in_changes_between_members_as_percent_of_their_mean_size": 13.7}}}]}